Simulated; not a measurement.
{"material": "Cmcm ScGe(010) on R3m BaTiO₃(11-20)", "family": "metals on semiconductors and insulators", "design": {"substrate": "BaTiO3 R3m", "film": "ScGe", "fit": 1}, "method": "One abrupt interface between two stoichiometric slabs in vacuum, at 0 K, with the film strained to the substrate. Indices are on the axes of each space group's standard setting. Each crystal was relaxed beforehand in r²SCAN+rVV10 in VASP. The learned potential PET-MAD ranked its faces and endings, and with D3 chose the arrangement, and but for magnetic metals and some other magnets set the film's thinning and inner displacements and each slab's far face, which DFT holds as they are. r²SCAN+rVV10 in our DFT code (PAW, 480 eV, dipole correction) relaxed up to 6 Å on each side of the interface, and the same atoms of each slab alone, for up to three pairs of endings. The values are those of the pair with the highest work of separation less the cost of its two cuts, which is the potential's less what the bare slabs gain in DFT. Band edges are those of the unstrained bulk crystals in HSE06, plus any spin–orbit shift from r²SCAN in VASP, lined up by the atoms' potentials in each slab's middle, and followed to the interface along any field there.", "check_against_measurements": {"summary": "The barriers were compared with published measurements on 249 pairs, whatever face was measured and with a pair's two barriers related by its measured gap, and were 0.45 eV off for electrons and 0.53 for holes (root mean square), with the largest misses on wide gaps. Their differences between two substrates under one metal beat predicting none, though for electrons only narrowly without the gaps of over 5 eV, but those between two metals on one substrate didn't: they were 0.44 eV off against 0.38, though 70% of those measured at 0.2 eV or more had the right sign. The works were compared with those of 62 pairs, mostly from liquid drops on ceramics or glass and then raised by 28% (the median by which the solid metals' calculated surface energies exceed their liquids' measured surface tensions), and were 0.76 J/m² too high on average, most of all on nitrides, SiC and diamond, and their differences were worse than predicting none (1.04 against 0.54 J/m²). The dipole is unchecked. Where two metals' barriers were calculated to differ by 0.65 eV or more, the measured difference was typically a third of that, so a ranking of metals is the calculation's, and may not hold in real contacts. The 25 electron barriers that were calculated at 0.6 eV or less, with 1.5 eV or more for holes, were 0.5 eV too low on average. About a fifth of the library was added after this comparison: most of its magnets, ordered alloys and semimetals, every crystal of over 24 atoms, and those with Pr, Nd or a noble gas. Eleven electron barriers with those metals, seven of them Cr's, were then 0.77 eV off, or 0.43 without Cr on BN, which was 2.2 eV too low. Three more were stopped unfinished.", "properties": {"electron barrier": {"bar": "missed, with an error in a change of substrate of 0.63 eV, against a bar of 0.40 and 1.31 for predicting no change", "least_change_taken_as_resolved": "0.65 eV"}, "hole barrier": {"bar": "missed, with an error in a change of substrate of 0.80 eV, against a bar of 0.40 and 1.71 for predicting no change", "least_change_taken_as_resolved": "0.8 eV"}}, "failed": {"a barrier's change between two metals on one substrate": "an error of 0.44 eV, against a bar of 0.40 and 0.38 for predicting no change", "work of separation": "an error in a change of 1.04 J/m², against a bar of 0.45 and 0.54 for predicting no change"}}, "known_limit": "Against measurements of liquid metals on crystals with a gap, this method's works of separation did worse than predicting no change. They are those of ideal, clean faces, and can be many times the measured ones, above all on diamond, SiC and nitrides.", "warnings": ["Nothing tests how far the two crystals would react in time, or whether this interface could be grown. Other faces, endings or oxygen contents can give very different values."], "caution": "Some of these results are doubtful; see the notes after them.", "substrate": {"formula": "BaTiO3", "space_group": "R3m", "lattice_lengths_A": [5.654, 5.654, 6.944], "face": "(11-20)", "cells_in_the_ending": 1, "outer_planes_before_relaxing": "O, BaTiO at 1.4 Å, O₂ at 2.8 Å (the cut goes through a plane of O₂, and leaves it partly filled, with O)", "on_the_relaxed_bare_face": "each element's outermost atom lies at a depth of 0.0 Å for O, 1.0 Å for Ba and 1.2 Å for Ti", "hse06_gap_eV": 3.67, "r2scan_rvv10_gap_without_spin_orbit_coupling_eV": 2.6, "spin_orbit_coupling_included": true, "bare_ionisation_energy_eV": 7.02, "bare_electron_affinity_eV": 3.35}, "film": {"formula": "ScGe", "space_group": "Cmcm", "lattice_lengths_A": [4.009, 10.064, 3.758], "face": "(010)", "cells_in_the_ending": 1, "outer_planes_before_relaxing": "Sc, Ge at 0.5 Å, Ge at 2.3 Å, Sc at 2.7 Å", "on_the_relaxed_bare_face": "each element's outermost atom lies at a depth of 0.0 Å for Sc and 0.2 Å for Ge", "note": "The lattice lengths are the unstrained crystal's, and the bare levels the strained film's.", "bare_work_function_eV": 2.87}, "fit": "3 cells of ScGe(010) on 2 of BaTiO₃(11-20), with [100] along [1-10-1], in 45.3 Å² and 106 atoms; the film is strained by +0.5% and −0.2% in the plane and +0.1% along its normal", "values": {"electron_barrier_eV": 0.24, "hole_barrier_eV": 3.43, "work_of_separation_J_per_m2": 1.49, "shortest_distance_across_A": 1.96, "interface_dipole_eV": -0.72}, "standard_errors": {"electron_barrier_eV": 0.2, "hole_barrier_eV": 0.2, "interface_dipole_eV": 0.2}, "definitions": {"electron_barrier_eV": "The substrate's conduction edge less the Fermi level.", "hole_barrier_eV": "The Fermi level less the substrate's valence edge.", "work_of_separation_J_per_m2": "The energy to part the interface into two relaxed slabs, with the film still strained.", "shortest_distance_across_A": "The shortest distance between an atom of the substrate and one of the film.", "interface_dipole_eV": "How far joining raises the film's levels against the substrate's, from where a common vacuum level puts them.", "standard_errors": "Rough allowances for tied endings, a field in a slab, charge in r²SCAN's bands or a semimetal's gap on the k-mesh. They aren't statistical, and leave out the method's own error."}, "search": ["the learned potential PET-MAD, with D3's dispersion, relaxed 32 placings, and has a work of separation of 1.63 J/m² for this one", "BaTiO₃ ends, before relaxing and in one cell of its face, in O, BaTiO at 1.4 Å, O₂ at 2.8 Å (the cut goes through a plane of O₂, and leaves it partly filled, with O)", "ScGe ends, before relaxing and in one cell of its face, in Sc, Ge at 0.5 Å, Ge at 2.3 Å, Sc at 2.7 Å"], "other_endings": [], "bonding": "shortest distance across 1.96 Å (Sc–O, the film's atom first); contacts within 1.17 times their covalent radii and 0.7 Å of both atoms' shortest: Sc–O 4.4 per nm² at 1.96–1.98 Å, Ge–Ba 4.4 per nm² at 3.74–3.81 Å, Sc–Ba 4.4 per nm² at 4.05–4.12 Å", "structure": {"cell_A": [[4.002, 0.0, 0.0], [0.031, 11.329, 0.0], [0.0, 0.0, 48.0]], "symbols": "O Ba Ti O O O Ba Ti O O O Ba Ti O O O Ba Ti O O O Ba Ti O O O Ba Ti O O O Ba Ti O O O Ba Ti O O O Ba Ti O O O Ba Ti O O O Ba Ti O O O Ba Ti O O O Ba Ti O O O Ba Ti O O Sc Ge Ge Sc Sc Ge Ge Sc Sc Ge Ge Sc Sc Ge Ge Sc Sc Ge Ge Sc Sc Ge Ge Sc Sc Ge Ge Sc Sc Ge Ge Sc Sc Ge Ge Sc", "substrate_atoms": 70, "positions_from_the_learned_potential_A": [[1.98, 4.23, 6.95], [4.0, 5.64, 7.98], [2.0, 3.03, 8.2], [3.96, 2.67, 8.12], [1.97, 4.16, 9.61], [1.96, 1.24, 9.46], [4.01, 2.82, 10.98], [2.06, 0.08, 10.92], [3.94, 5.61, 10.92], [1.96, 1.34, 12.34], [1.97, 4.17, 12.38], [4.01, 5.66, 13.77], [2.05, 2.89, 13.77], [3.94, 2.77, 13.77], [1.97, 4.17, 15.17], [1.96, 1.34, 15.2], [4.01, 2.83, 16.6], [2.04, 0.05, 16.6], [3.95, 5.6, 16.6], [1.96, 1.34, 18.0], [1.97, 4.17, 18.03], [4.01, 5.66, 19.43], [2.05, 2.89, 19.43], [3.94, 2.77, 19.43], [1.97, 4.18, 20.86], [1.97, 1.35, 20.96], [0.01, 2.77, 22.25], [2.04, 0.02, 22.28], [3.95, 5.57, 22.29], [1.94, 1.23, 23.88], [1.97, 4.1, 23.67], [4.0, 5.57, 25.13], [2.07, 2.89, 25.01], [3.91, 2.66, 25.13], [1.95, 4.22, 26.38], [1.99, 9.9, 6.95], [4.01, 11.31, 7.98], [2.02, 8.7, 8.2], [3.98, 8.33, 8.12], [1.99, 9.82, 9.61], [1.97, 6.91, 9.46], [4.02, 8.49, 10.98], [2.07, 5.74, 10.92], [3.96, 11.28, 10.92], [1.98, 7.0, 12.34], [1.98, 9.83, 12.38], [4.03, 11.33, 13.77], [2.06, 8.55, 13.77], [3.96, 8.44, 13.77], [1.98, 9.83, 15.17], [1.98, 7.0, 15.2], [4.02, 8.49, 16.6], [2.05, 5.72, 16.6], [3.96, 11.27, 16.6], [1.98, 7.0, 18.0], [1.98, 9.83, 18.03], [4.03, 11.33, 19.43], [2.06, 8.55, 19.43], [3.96, 8.44, 19.43], [1.99, 9.85, 20.87], [1.99, 7.0, 20.92], [4.02, 8.45, 22.18], [2.05, 5.65, 22.21], [3.96, 11.26, 22.35], [1.96, 6.87, 23.75], [1.98, 9.81, 23.68], [4.02, 11.14, 25.25], [2.07, 8.46, 24.87], [3.94, 8.28, 24.95], [1.94, 9.39, 26.45], [1.94, 2.99, 41.05], [3.93, 1.11, 40.82], [3.94, 2.99, 38.91], [1.93, 1.1, 38.44], [3.93, 2.99, 36.17], [1.93, 1.11, 35.7], [1.93, 2.99, 33.89], [3.93, 1.11, 33.42], [1.94, 3.02, 31.17], [3.93, 1.1, 30.75], [3.94, 2.94, 28.94], [1.93, 1.12, 28.61], [1.95, 6.77, 41.05], [3.94, 4.88, 40.82], [3.95, 6.77, 38.91], [1.94, 4.88, 38.44], [3.94, 6.77, 36.17], [1.94, 4.88, 35.7], [1.94, 6.77, 33.89], [3.94, 4.88, 33.42], [1.95, 6.77, 31.09], [3.94, 4.92, 30.63], [3.95, 6.74, 28.68], [1.94, 4.74, 28.29], [1.96, 10.55, 41.05], [3.95, 8.66, 40.82], [3.96, 10.55, 38.91], [1.95, 8.66, 38.44], [3.95, 10.55, 36.17], [1.95, 8.66, 35.7], [1.95, 10.55, 33.89], [3.95, 8.66, 33.42], [1.96, 10.51, 31.17], [3.95, 8.63, 30.64], [3.96, 10.62, 28.92], [1.95, 8.76, 28.31]], "relaxed_positions_A": [[1.98, 4.23, 6.95], [4.0, 5.64, 7.98], [2.0, 3.03, 8.2], [3.96, 2.67, 8.12], [1.97, 4.16, 9.61], [1.96, 1.24, 9.46], [4.01, 2.82, 10.98], [2.06, 0.08, 10.92], [3.94, 5.61, 10.92], [1.96, 1.34, 12.34], [1.97, 4.17, 12.38], [4.01, 5.66, 13.77], [2.05, 2.89, 13.77], [3.94, 2.77, 13.77], [1.97, 4.17, 15.17], [1.96, 1.34, 15.2], [4.01, 2.83, 16.6], [2.04, 0.05, 16.6], [3.95, 5.6, 16.6], [1.96, 1.34, 18.0], [1.97, 4.17, 18.03], [4.01, 5.66, 19.43], [2.05, 2.89, 19.43], [3.94, 2.77, 19.43], [1.97, 4.19, 20.83], [1.96, 1.37, 20.92], [0.01, 2.79, 22.27], [2.05, 0.07, 22.29], [3.94, 5.59, 22.27], [1.94, 1.26, 23.79], [1.95, 4.12, 23.64], [4.0, 5.59, 25.1], [2.08, 2.92, 25.07], [3.91, 2.7, 25.11], [1.96, 4.3, 26.37], [1.99, 9.9, 6.95], [4.01, 11.31, 7.98], [2.02, 8.7, 8.2], [3.98, 8.33, 8.12], [1.99, 9.82, 9.61], [1.97, 6.91, 9.46], [4.02, 8.49, 10.98], [2.07, 5.74, 10.92], [3.96, 11.28, 10.92], [1.98, 7.0, 12.34], [1.98, 9.83, 12.38], [4.03, 11.33, 13.77], [2.06, 8.55, 13.77], [3.96, 8.44, 13.77], [1.98, 9.83, 15.17], [1.98, 7.0, 15.2], [4.02, 8.49, 16.6], [2.05, 5.72, 16.6], [3.96, 11.27, 16.6], [1.98, 7.0, 18.0], [1.98, 9.83, 18.03], [4.03, 11.33, 19.43], [2.06, 8.55, 19.43], [3.96, 8.44, 19.43], [1.98, 9.85, 20.83], [1.98, 7.01, 20.89], [4.02, 8.46, 22.16], [2.05, 5.64, 22.23], [3.95, 11.27, 22.31], [1.95, 6.89, 23.75], [1.97, 9.84, 23.66], [4.03, 11.19, 25.24], [2.08, 8.49, 24.84], [3.94, 8.32, 24.91], [1.92, 9.36, 26.45], [1.93, 2.98, 41.07], [3.93, 1.09, 40.84], [3.93, 2.98, 38.93], [1.93, 1.09, 38.46], [3.93, 2.98, 36.19], [1.92, 1.09, 35.72], [1.93, 2.98, 33.91], [3.92, 1.09, 33.44], [1.93, 3.0, 31.18], [3.92, 1.1, 30.74], [3.93, 2.93, 28.91], [1.92, 1.11, 28.57], [1.94, 6.76, 41.07], [3.94, 4.87, 40.84], [3.94, 6.75, 38.93], [1.94, 4.86, 38.46], [3.94, 6.76, 36.19], [1.93, 4.87, 35.72], [1.94, 6.76, 33.91], [3.93, 4.87, 33.44], [1.94, 6.75, 31.12], [3.93, 4.88, 30.64], [3.94, 6.73, 28.73], [1.94, 4.73, 28.31], [1.95, 10.53, 41.07], [3.95, 8.64, 40.84], [3.95, 10.53, 38.93], [1.95, 8.64, 38.46], [3.95, 10.53, 36.19], [1.94, 8.64, 35.72], [1.95, 10.53, 33.91], [3.94, 8.64, 33.44], [1.95, 10.52, 31.17], [3.94, 8.62, 30.65], [3.95, 10.59, 28.92], [1.94, 8.75, 28.32]], "largest_force_eV_per_A": 0.032}, "notes_on_the_results": {"warnings": ["BaTiO₃'s bare levels, and so the dipole, are those of its partly filled plane, and may be far from a real surface's. So may the line-up, where the crystals hardly bond.", "The Fermi level has reached r²SCAN's own conduction band, whose carriers hold it back, so the barriers are less sure. The edges are read just behind the relaxed atoms."]}, "run_times": ["structure search with the learned potential PET-MAD and D3 (106 atoms): 148 s on 16 vCPUs (Intel Xeon).", "r²SCAN+rVV10 potentials and edges of a bulk crystal in our DFT code (5 atoms): 8 s on 16 vCPUs (Intel Xeon).", "HSE06 band edges of a bulk crystal in our DFT code (5 atoms): 6 s on 16 vCPUs (AMD EPYC).", "r²SCAN+rVV10 relaxation of a slab in our DFT code, 3 runs (36 to 106 atoms): 52 to 511 s each on 16 vCPUs (AMD EPYC, Intel Xeon).", "r²SCAN+rVV10 single point of a slab in our DFT code, 3 runs (36 to 106 atoms): 28 to 362 s each on 16 vCPUs (AMD EPYC, Intel Xeon)."]}